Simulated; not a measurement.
{"material": "Pm-3m ZrIr₃(110) on F-43m BP(110)", "family": "metals on semiconductors and insulators", "design": {"substrate": "BP", "film": "ZrIr3", "fit": 1}, "method": "One abrupt interface between two stoichiometric slabs in vacuum, at 0 K, with the film strained to the substrate. Each crystal was relaxed beforehand in r²SCAN+rVV10 in VASP. The learned potential PET-MAD ranked its faces and endings, and with D3 chose the arrangement, and but for a ferromagnet set the film's thinning and inner displacements and each slab's far face, which DFT holds as they are. r²SCAN+rVV10 in our DFT code (PAW, 480 eV, dipole correction) relaxed up to 6 Å on each side of the interface, and the same atoms of each slab alone, for up to three pairs of endings. The values are those of the pair with the highest work of separation less what its two cuts cost in the potential. Band edges are those of the unstrained bulk crystals in HSE06, plus any spin–orbit shift from r²SCAN in VASP, lined up by the atoms' potentials in each slab's middle, and followed to the interface along any field there.", "check_against_measurements": {"summary": "The barriers were compared with published measurements on 249 pairs, whatever face was measured and with a pair's two barriers related by its measured gap, and were 0.45 eV off for electrons and 0.53 for holes (root mean square), with the largest misses on wide gaps. Their differences between two substrates under one metal beat predicting none, though for electrons only narrowly without the gaps of over 5 eV, but those between two metals on one substrate didn't: they were 0.44 eV off against 0.38, though 70% of those measured at 0.2 eV or more had the right sign. The works were compared with those of 62 pairs, mostly from liquid drops on ceramics or glass and then raised by 28% (the median by which the solid metals' calculated surface energies exceed their liquids' measured surface tensions), and were 0.76 J/m² too high on average, most of all on nitrides, SiC and diamond, and their differences were worse than predicting none (1.04 against 0.54 J/m²). The dipole is unchecked. Where two metals' barriers were calculated to differ by 0.65 eV or more, the measured difference was typically a third of that, so a ranking of metals is the calculation's, and may not hold in real contacts. The 25 electron barriers that were calculated at 0.6 eV or less, with 1.5 eV or more for holes, were 0.5 eV too low on average. About a fifth of the library was added after this comparison: most of its magnets, ordered alloys and semimetals, every crystal of over 24 atoms, and those with Pr, Nd or a noble gas. Eleven electron barriers with those metals, seven of them Cr's, were then 0.77 eV off, or 0.43 without Cr on BN, which was 2.2 eV too low. Three more were stopped unfinished.", "properties": {"electron barrier": {"bar": "missed, with an error in a change of substrate of 0.63 eV, against a bar of 0.40 and 1.31 for predicting no change", "least_change_taken_as_resolved": "0.65 eV"}, "hole barrier": {"bar": "missed, with an error in a change of substrate of 0.80 eV, against a bar of 0.40 and 1.71 for predicting no change", "least_change_taken_as_resolved": "0.8 eV"}}, "failed": {"a barrier's change between two metals on one substrate": "an error of 0.44 eV, against a bar of 0.40 and 0.38 for predicting no change", "work of separation": "an error in a change of 1.04 J/m², against a bar of 0.45 and 0.54 for predicting no change"}}, "known_limit": "Against measurements of liquid metals on crystals with a gap, this method's works of separation did worse than predicting no change. They are those of ideal, clean faces, and can be many times the measured ones, above all on diamond, SiC and nitrides. Where a line on other endings gives only their values, their warnings weren't printed. Such an ending may have a field, charge in its bands, next to no gap or rearranged atoms, as about half of those in a test of junctions did. Our DFT code often warns that a k-mesh, which is shifted off Γ, lacks the crystal's symmetry. For 107 bulk crystals with that warning, the HSE06 gaps were within 0.1 eV of VASP's. Its effect on the slabs is untested.", "warnings": ["Nothing tests whether the two crystals would react, or whether this interface could be grown. Other faces, endings or oxygen contents can give very different values."], "substrate": {"formula": "BP", "space_group": "F-43m", "lattice_lengths_A": [4.527, 4.527, 4.527], "face": "(110)", "cells_in_the_ending": 1, "outer_planes_before_relaxing": "BP, BP at 1.6 Å", "hse06_gap_eV": 1.95, "spin_orbit_coupling_included": false, "bare_ionisation_energy_eV": 6.09, "bare_electron_affinity_eV": 4.14}, "film": {"formula": "ZrIr3", "space_group": "Pm-3m", "lattice_lengths_A": [3.943, 3.943, 3.943], "face": "(110)", "cells_in_the_ending": 1, "outer_planes_before_relaxing": "Ir₂, ZrIr at 1.4 Å, Ir₂ at 2.8 Å", "bare_work_function_eV": 4.75}, "fit": "2 cells of ZrIr₃(110) on 3 of BP(110), with [1-10] along [1-1-2], in 43.5 Å² and 124 atoms; the film is strained by −0.6% and −0.6% in the plane and +0.5% along its normal", "values": {"electron_barrier_eV": 1.33, "hole_barrier_eV": 0.62, "work_of_separation_J_per_m2": 4.09, "shortest_distance_across_A": 2.08, "interface_dipole_eV": -0.71}, "standard_errors": {}, "definitions": {"electron_barrier_eV": "The substrate's conduction edge less the Fermi level.", "hole_barrier_eV": "The Fermi level less the substrate's valence edge.", "work_of_separation_J_per_m2": "The energy to part the interface into two relaxed slabs, with the film still strained.", "shortest_distance_across_A": "The shortest distance between an atom of the substrate and one of the film.", "interface_dipole_eV": "How far joining raises the film's levels against the substrate's, from where a common vacuum level puts them."}, "search": ["the learned potential PET-MAD, with D3's dispersion, relaxed 32 placings of 2 pairs of endings, and has a work of separation of 4.13 J/m² for this one", "BP ends, before relaxing and in one cell of its face, in BP, BP at 1.6 Å", "ZrIr₃ ends, before relaxing and in one cell of its face, in Ir₂, ZrIr at 1.4 Å, Ir₂ at 2.8 Å"], "other_endings": ["in the same DFT with ZrIr₃ ending in ZrIr, Ir₂ at 1.4 Å, ZrIr at 2.8 Å, which ranks 1.50 J/m² behind: electron barrier 1.34 eV, hole barrier 0.61 eV, dipole −1.55 eV and work of separation 2.60 J/m²"], "bonding": "shortest distance across 2.08 Å (Ir–B, the film's atom first); contacts within 1.17 times their covalent radii and 0.7 Å of both atoms' shortest: Ir–B 13.8 per nm² at 2.08–2.58 Å, Ir–P 13.8 per nm² at 2.21–2.64 Å, Zr–P 2.3 per nm² at 2.87 Å", "structure": {"cell_A": [[3.201, 4.527, 0.0], [-6.402, 4.527, 0.0], [0.0, 0.0, 50.4]], "symbols": "B P B P B P B P B P B P B P B P B P B P B P B P B P B P B P B P B P B P B P B P B P B P B P B P B P B P B P B P B P B P B P B P B P B P B P B P B P B P B P B P B P B P Zr Ir Ir Ir Zr Ir Ir Ir Zr Ir Ir Ir Zr Ir Ir Ir Zr Ir Ir Ir Zr Ir Ir Ir Zr Ir Ir Ir Zr Ir Ir Ir Zr Ir Ir Ir Zr Ir Ir Ir", "substrate_atoms": 84, "positions_from_the_learned_potential_A": [[-1.6, 6.56, 8.17], [-3.2, 5.61, 7.7], [-3.2, 4.53, 9.42], [-4.8, 3.43, 9.44], [-1.6, 6.79, 11.05], [-3.2, 5.66, 11.04], [-3.2, 4.53, 12.64], [-1.6, 7.92, 12.64], [-1.6, 6.79, 14.24], [-3.2, 5.66, 14.24], [-3.2, 4.53, 15.85], [-4.8, 3.4, 15.85], [-1.6, 6.79, 17.45], [-3.2, 5.66, 17.45], [-3.2, 4.53, 19.05], [-4.8, 3.4, 19.05], [-1.6, 6.79, 20.65], [-3.2, 5.66, 20.65], [-3.2, 4.53, 22.25], [-4.8, 3.4, 22.25], [-1.6, 6.78, 23.84], [-3.2, 5.64, 23.88], [-3.22, 4.51, 25.52], [-1.61, 7.9, 25.44], [-1.65, 6.79, 27.03], [-3.28, 5.72, 27.11], [-3.8, 4.9, 28.86], [-1.6, 7.66, 28.78], [-4.8, 6.56, 8.17], [0.0, 1.09, 7.7], [0.0, 0.0, 9.42], [1.6, 3.43, 9.44], [-4.8, 6.79, 11.05], [0.0, 1.13, 11.04], [0.0, 0.0, 12.64], [1.6, 3.4, 12.64], [1.6, 2.26, 14.24], [-0.0, 1.13, 14.24], [0.0, 0.0, 15.85], [1.6, 3.4, 15.85], [1.6, 2.26, 17.45], [-0.0, 1.13, 17.45], [0.0, 0.0, 19.05], [1.6, 3.4, 19.05], [1.6, 2.26, 20.65], [-0.0, 1.13, 20.65], [0.0, 0.0, 22.25], [1.6, 3.4, 22.25], [-4.8, 6.79, 23.82], [0.0, 1.15, 23.82], [-3.17, 9.03, 25.37], [1.6, 3.45, 25.35], [1.57, 2.37, 26.89], [0.11, 1.07, 26.93], [-5.69, 4.89, 28.66], [1.29, 3.4, 28.55], [-1.6, 2.03, 8.17], [0.0, 5.61, 7.7], [0.0, 4.53, 9.42], [-1.6, 3.43, 9.44], [-1.6, 2.26, 11.05], [0.0, 5.66, 11.04], [-0.0, 4.53, 12.64], [-1.6, 3.4, 12.64], [-1.6, 2.26, 14.24], [-0.0, 5.66, 14.24], [-0.0, 4.53, 15.85], [-1.6, 3.4, 15.85], [-1.6, 2.26, 17.45], [-0.0, 5.66, 17.45], [-0.0, 4.53, 19.05], [-1.6, 3.4, 19.05], [-1.6, 2.26, 20.65], [-0.0, 5.66, 20.65], [-0.0, 4.53, 22.25], [-1.6, 3.4, 22.25], [-1.61, 2.27, 23.87], [-0.01, 5.66, 23.84], [-0.01, 4.54, 25.43], [-1.59, 3.38, 25.53], [-1.53, 2.12, 27.1], [-0.05, 5.66, 27.04], [-0.19, 4.7, 28.71], [-1.03, 2.79, 28.88], [-4.52, 4.02, 42.7], [-2.92, 6.28, 42.62], [1.08, 1.75, 41.42], [2.68, 4.02, 41.42], [-2.92, 6.29, 39.94], [-4.52, 4.02, 40.01], [2.68, 4.03, 38.57], [1.07, 1.75, 38.57], [-4.52, 4.02, 37.18], [-2.92, 6.29, 37.18], [1.08, 1.76, 35.77], [2.68, 4.02, 35.78], [-2.93, 6.29, 34.37], [-4.52, 4.02, 34.4], [2.67, 4.04, 32.98], [1.07, 1.76, 32.98], [-4.5, 4.03, 31.7], [-2.93, 6.29, 31.59], [1.06, 1.77, 30.14], [-3.62, 8.43, 30.17], [-1.32, 1.76, 42.7], [0.28, 4.02, 42.62], [-2.12, 4.02, 41.42], [-0.52, 6.29, 41.42], [0.28, 4.02, 39.94], [-1.32, 1.76, 40.01], [-0.52, 6.29, 38.57], [-2.13, 4.01, 38.57], [-1.32, 1.76, 37.18], [0.28, 4.02, 37.18], [-2.12, 4.02, 35.77], [-0.52, 6.29, 35.78], [0.28, 4.02, 34.38], [-1.32, 1.76, 34.37], [-0.52, 6.28, 33.0], [-2.11, 4.02, 32.98], [-1.34, 1.75, 31.57], [0.29, 4.03, 31.58], [-2.18, 4.15, 30.18], [-0.56, 6.23, 30.22]], "relaxed_positions_A": [[-1.6, 6.56, 8.17], [-3.2, 5.61, 7.7], [-3.2, 4.53, 9.42], [-4.8, 3.43, 9.44], [-1.6, 6.79, 11.05], [-3.2, 5.66, 11.04], [-3.2, 4.53, 12.64], [-1.6, 7.92, 12.64], [-1.6, 6.79, 14.24], [-3.2, 5.66, 14.24], [-3.2, 4.53, 15.85], [-4.8, 3.4, 15.85], [-1.6, 6.79, 17.45], [-3.2, 5.66, 17.45], [-3.2, 4.53, 19.05], [-4.8, 3.4, 19.05], [-1.6, 6.79, 20.65], [-3.2, 5.66, 20.65], [-3.2, 4.53, 22.25], [-4.8, 3.4, 22.25], [-1.6, 6.78, 23.85], [-3.19, 5.64, 23.88], [-3.21, 4.51, 25.54], [-1.6, 7.9, 25.45], [-1.64, 6.79, 27.05], [-3.28, 5.72, 27.14], [-3.85, 4.94, 28.91], [-1.54, 7.63, 28.81], [-4.8, 6.56, 8.17], [0.0, 1.09, 7.7], [0.0, 0.0, 9.42], [1.6, 3.43, 9.44], [-4.8, 6.79, 11.05], [0.0, 1.13, 11.04], [0.0, 0.0, 12.64], [1.6, 3.4, 12.64], [1.6, 2.26, 14.24], [0.0, 1.13, 14.24], [0.0, 0.0, 15.85], [1.6, 3.4, 15.85], [1.6, 2.26, 17.45], [0.0, 1.13, 17.45], [0.0, 0.0, 19.05], [1.6, 3.4, 19.05], [1.6, 2.26, 20.65], [0.0, 1.13, 20.65], [0.0, 0.0, 22.25], [1.6, 3.4, 22.25], [-4.79, 6.79, 23.82], [0.01, 1.15, 23.83], [-3.17, 9.03, 25.37], [1.6, 3.45, 25.36], [1.58, 2.37, 26.91], [0.11, 1.07, 26.95], [-5.68, 4.85, 28.68], [1.29, 3.4, 28.55], [-1.6, 2.03, 8.17], [0.0, 5.61, 7.7], [0.0, 4.53, 9.42], [-1.6, 3.43, 9.44], [-1.6, 2.26, 11.05], [0.0, 5.66, 11.04], [0.0, 4.53, 12.64], [-1.6, 3.4, 12.64], [-1.6, 2.26, 14.24], [0.0, 5.66, 14.24], [0.0, 4.53, 15.85], [-1.6, 3.4, 15.85], [-1.6, 2.26, 17.45], [0.0, 5.66, 17.45], [0.0, 4.53, 19.05], [-1.6, 3.4, 19.05], [-1.6, 2.26, 20.65], [0.0, 5.66, 20.65], [0.0, 4.53, 22.25], [-1.6, 3.4, 22.25], [-1.61, 2.27, 23.88], [-0.01, 5.66, 23.84], [-0.01, 4.54, 25.44], [-1.59, 3.37, 25.54], [-1.52, 2.12, 27.12], [-0.04, 5.65, 27.05], [-0.18, 4.71, 28.72], [-1.05, 2.78, 28.93], [-4.53, 4.03, 42.72], [-2.94, 6.29, 42.63], [1.06, 1.76, 41.44], [2.67, 4.03, 41.44], [-2.94, 6.29, 39.96], [-4.54, 4.03, 40.03], [2.67, 4.04, 38.59], [1.06, 1.76, 38.59], [-4.54, 4.03, 37.19], [-2.94, 6.29, 37.19], [1.06, 1.77, 35.79], [2.67, 4.03, 35.79], [-2.95, 6.29, 34.39], [-4.54, 4.02, 34.41], [2.66, 4.04, 33.0], [1.05, 1.76, 33.0], [-4.52, 4.02, 31.71], [-2.96, 6.3, 31.61], [1.03, 1.77, 30.13], [-3.65, 8.44, 30.18], [-1.33, 1.76, 42.72], [0.26, 4.03, 42.63], [-2.14, 4.02, 41.44], [-0.53, 6.29, 41.44], [0.27, 4.03, 39.96], [-1.34, 1.76, 40.03], [-0.53, 6.3, 38.59], [-2.14, 4.02, 38.59], [-1.34, 1.77, 37.19], [0.26, 4.03, 37.19], [-2.14, 4.03, 35.79], [-0.54, 6.29, 35.79], [0.27, 4.02, 34.4], [-1.34, 1.76, 34.39], [-0.53, 6.3, 33.02], [-2.13, 4.03, 32.99], [-1.37, 1.76, 31.6], [0.29, 4.01, 31.62], [-2.22, 4.17, 30.19], [-0.57, 6.19, 30.27]], "largest_force_eV_per_A": 0.075}, "run_times": ["structure search with the learned potential PET-MAD and D3 (124 atoms): 293 s on 16 vCPUs (Intel Xeon).", "r²SCAN+rVV10 potentials and edges of a bulk crystal in our DFT code (2 atoms): 6 s on 16 vCPUs (Intel Xeon).", "HSE06 band edges of a bulk crystal in our DFT code (2 atoms): 7 s on 16 vCPUs (Intel Xeon).", "r²SCAN+rVV10 relaxation of a slab in our DFT code, 5 runs (40 to 124 atoms): 44 to 482 s each on 16 vCPUs (AMD EPYC, Intel Xeon).", "r²SCAN+rVV10 single point of a slab in our DFT code, 5 runs (40 to 124 atoms): 29 to 234 s each on 16 vCPUs (AMD EPYC, Intel Xeon)."]}